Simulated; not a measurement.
{"property": "segregation of a dopant, solute or vacancy to a planar fault", "host": "ZnO", "host_structure": "wurtzite", "fault": "I2 stacking fault on (0 0 0 1)", "guest": "Co on a site of Zn, neutral", "series": ["Guests on sites of Zn at the I2 stacking fault on (0 0 0 1) in wurtzite ZnO"], "definition": "A segregation energy is that of the cell with the guest at a site, less that with it at the reference, 12.7 Å from the fault's middle. A negative one means that the fault binds the guest. The record is for this charge alone, which needn't be the stable one.", "method": "r²SCAN, with plane waves and PAW, in a fixed periodic cell of 240 sites, in which the faults lie 26 Å apart and the guest 11.2 Å from its images. The learned potential PET-MAD, which knows no charge, relaxed 24 starts, with the guest or its neighbours pushed off each site. r²SCAN relaxed every atom, from each ideal site, shaken and without symmetry. The plane waves faded out smoothly about a cutoff of 540 eV, with Gaussian smearing of 0.01 eV, and energies are taken to zero width. The k-mesh was 2×2×1, shifted off Γ. The DFT code's search for lower electronic states ran on each final structure, and included magnetic ones. HSE06 and PBEsol repeated the main sites as single points on r²SCAN's structures, at 510 and 510 eV. The structures were scaled by 0.999 for PBEsol, which brings the pure host to that functional's own volume. There is no spin–orbit coupling, and no vibration or temperature. Neighbours are listed out to 2.40 Å, or to 1.22 times the nearest one's distance if that is more.", "known_errors": "No segregation energy has been checked against a measurement. Wider or longer cells moved ten guests' energies by 0.003 eV (3%) on average, and at most by 0.019. A search with about three times the starts, and harder shakes, changed one of 32 cases drawn at random by over 0.01 eV: an interstitial H, by 0.08. None of those guests had a lone pair.", "segregation_energy_on_the_site_nearest_the_fault's_middle_eV": {"r2SCAN": -0.013, "HSE06": -0.005, "PBEsol": -0.022}, "agreement": "A method is within 0.01 of zero, so the sign is unsure. They span 0.017, or 128% of their mean size.", "sites": [{"height_ang": 0.32, "segregation_energy_eV": {"r2SCAN": -0.013, "HSE06": -0.005, "PBEsol": -0.022}, "r2SCAN": {"without_the_guest": {"stacking": "cubic", "neighbours_ang": "3 O at 1.972, 1 O at 1.982", "bader_charge_e": 1.28}, "neighbours_ang": "3 O at 1.975, 1 O at 1.982", "move_off_the_site_ang": 0.0, "bader_charge_e": 1.27, "moment_muB": 2.6, "gap_on_a_mesh_that_misses_the_band_edges_eV": 0.71}}, {"height_ang": -2.3, "segregation_energy_eV": {"r2SCAN": -0.008, "HSE06": -0.005, "PBEsol": -0.015}, "r2SCAN": {"without_the_guest": {"stacking": "cubic", "neighbours_ang": "3 O at 1.972, 1 O at 1.982", "bader_charge_e": 1.29}, "neighbours_ang": "3 O at 1.975, 1 O at 1.983", "move_off_the_site_ang": 0.0, "bader_charge_e": 1.28, "moment_muB": 2.61, "gap_on_a_mesh_that_misses_the_band_edges_eV": 0.64}}, {"height_ang": 2.93, "segregation_energy_eV": {"r2SCAN": -0.006}, "r2SCAN": {"without_the_guest": {"stacking": "hexagonal", "neighbours_ang": "3 O at 1.972, 1 O at 1.977", "bader_charge_e": 1.28}, "neighbours_ang": "3 O at 1.974, 1 O at 1.982", "move_off_the_site_ang": 0.0, "bader_charge_e": 1.28, "moment_muB": 2.61, "gap_on_a_mesh_that_misses_the_band_edges_eV": 0.75}}, {"height_ang": -4.91, "segregation_energy_eV": {"r2SCAN": -0.001}, "r2SCAN": {"without_the_guest": {"stacking": "hexagonal", "neighbours_ang": "3 O at 1.971, 1 O at 1.977", "bader_charge_e": 1.29}, "neighbours_ang": "3 O at 1.974, 1 O at 1.983", "move_off_the_site_ang": 0.01, "bader_charge_e": 1.28, "moment_muB": 2.61, "gap_on_a_mesh_that_misses_the_band_edges_eV": 0.62}}, {"height_ang": 10.75, "segregation_energy_eV": {"r2SCAN": 0.0}, "r2SCAN": {"without_the_guest": {"stacking": "hexagonal", "neighbours_ang": "3 O at 1.971, 1 O at 1.977", "bader_charge_e": 1.29}, "neighbours_ang": "3 O at 1.974, 1 O at 1.984", "move_off_the_site_ang": 0.01, "bader_charge_e": 1.28, "moment_muB": 2.61, "gap_on_a_mesh_that_misses_the_band_edges_eV": 0.69}}, {"height_ang": -12.73, "role": "the reference", "stands_at_eV": 0.0, "r2SCAN": {"without_the_guest": {"stacking": "hexagonal", "neighbours_ang": "3 O at 1.971, 1 O at 1.977", "bader_charge_e": 1.29}, "neighbours_ang": "3 O at 1.974, 1 O at 1.983", "move_off_the_site_ang": 0.01, "bader_charge_e": 1.28, "moment_muB": 2.61, "gap_on_a_mesh_that_misses_the_band_edges_eV": 0.66}}], "change_in_the_fault's_energy_for_each_percent_of_those_sites_mJ_per_m2": {"about": "It's an estimate for dilute guests spread at random, with no segregation. One part sums the energies on the 4 atomic planes of Zn nearest the fault, and is uncertain by about 0.4, from the reference alone. The other is from the fault's own stress, as each per cent changes the lattice by +0%, taken as alike along all axes.", "r2SCAN": -0.5, "its_parts": {"from_the_sites": -0.5, "from_the_lattice": 0.0}}, "relaxation_volume_at_the_reference_from_the_cell's_pressure_r2SCAN_ang3": 0.0, "clean_fault_r2SCAN": {"energy_mJ_per_m2": 68.4, "expansion_along_the_normal_ang": 0.025, "volume_for_each_site_ang3": 11.82}, "perfect_crystal_r2SCAN": {"space_group": "P6_3mc (186)", "unstrained_cell_to_which_the_indices_refer": {"a_ang": 3.236, "b_ang": 3.236, "c_ang": 5.212, "alpha": 90.0, "beta": 90.0, "gamma": 120.0}, "bulk_modulus_at_fixed_shape_and_sites_GPa": 150, "unstrained_gap_eV": 1.26}, "structures_r2SCAN": {"about": "The atoms are those nearest the guest, in Å from it, with z along the fault's normal.", "cell_ang": [[9.707, -5.604, 0.0], [0.0, 11.208, 0.0], [-1.618, -0.934, 26.083]], "at_a_height_of_0.32_ang": ["Co 0.000 0.000 0.000", "O -1.619 -0.935 -0.635", "O 0.000 1.870 -0.635", "O 1.619 -0.935 -0.635", "O 0.000 -0.001 1.982", "Zn -1.617 0.933 2.610", "Zn 1.618 0.933 2.610", "Zn 0.000 -1.869 2.610", "Zn -1.617 -0.934 -2.615", "Zn 0.000 1.867 -2.615", "Zn 1.618 -0.934 -2.615", "Zn 1.618 2.801 -0.002", "Zn 3.235 -0.001 -0.002", "Zn -1.617 -2.802 -0.002", "Zn -3.235 -0.001 -0.002", "Zn -1.617 2.801 -0.002", "Zn 1.618 -2.802 -0.002"], "at_the_reference": ["Co 0.000 0.000 0.000", "O -1.622 -0.936 -0.626", "O 1.622 -0.936 -0.625", "O 0.000 1.873 -0.626", "O 0.000 0.000 1.983", "Zn -1.619 -0.934 -2.601", "Zn 1.619 -0.934 -2.601", "Zn 0.000 1.870 -2.601", "Zn -1.617 -0.933 2.611", "Zn 1.617 -0.933 2.611", "Zn 0.000 1.868 2.611", "O 0.000 0.000 -3.229", "Zn 1.618 2.803 0.006", "Zn 3.236 0.000 0.006", "Zn -1.618 -2.802 0.006", "Zn 1.618 -2.802 0.006", "Zn -3.236 0.000 0.006", "Zn -1.618 2.802 0.006"]}, "run_times": ["r²SCAN relaxation of the perfect crystal, in the DFT code (4 atoms): 13 s on 8 vCPUs (AMD EPYC).", "r²SCAN relaxation of a fault, with single points of it and of the perfect crystal, in the DFT code (20 atoms): 61 s on 16 vCPUs (AMD EPYC).", "a search of a guest's sites and forms on the learned potential PET-MAD (240 atoms): 130 s on 16 vCPUs (Intel Xeon).", "r²SCAN runs of the wide cell without a guest, in the DFT code, 2 runs (240 atoms): 86 to 207 s each on 16 vCPUs (AMD EPYC, Intel Xeon).", "r²SCAN relaxation and single point of a guest at one site, in the DFT code, 6 runs (240 atoms): 1,237 to 3,464 s each on 16 vCPUs (AMD EPYC, Intel Xeon).", "HSE06 single points on r²SCAN's structures, in the DFT code (240 atoms): 127 s on one H100.", "PBEsol search for the perfect crystal's volume, in the DFT code (4 atoms): 4 s on 8 vCPUs (AMD EPYC).", "PBEsol single points on r²SCAN's structures, in the DFT code, 3 runs (240 atoms): 439 to 601 s each on 16 vCPUs (AMD EPYC, Intel Xeon)."]}